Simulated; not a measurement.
{"series": "Local modes of N_O–Ti_Hf in polar orthorhombic HfO₂, by charge", "what_changes": "the charge", "about": "These values are gathered from the members' own records, and the series may have further members that aren't given here. A pair of members is compared in the methods that have both. The methods disagree on it if two put it in opposite orders, each by more than any stated margin, and it's otherwise too close to tell if one is within that margin. Signs are counted likewise. A percentage is null where the mean size is within the margin. Agreement between methods doesn't show that they're right.", "quantities": [{"quantity": "the harmonic wavenumber of the highest local vibrational mode of the defect's light atoms and their neighbours, in cm⁻¹", "methods_and_checks": ["Plane-wave PAW DFT in VASP, by finite displacements, in cells of 64 to 224 sites. Each method relaxes the defect itself, on one fixed lattice. A mode counts as local only outside the host's phonon bands, so a defect with none may still vibrate faster than one whose mode lies in a gap between them. Another method's value is for the mode that is highest in r²SCAN, though it may not be that method's own highest. It's r²SCAN's value times their ratio, which may be from a smaller cell or fewer k-points. A small v is a vacancy. For modes of heavier atoms, r²SCAN passed a check against 45 measured lines in semiconductors, with none in an oxide. It found no mode for one. Its harmonic values of the rest were 2.0% off on average and 9% at worst, and its changes between defects in one host were 8% off, with the right sign in 269 of the 270 that were over 3%. HSE06 was about 2% off, and PBEsol and RPBE 3 to 4% too low."], "members": [{"member": "+1", "note": "In r²SCAN it lies 4% above the host's phonon bands, but so near them that the longest longitudinal optical waves, which the cell lacks, may reach it. The light atom with the largest share is N (51%), which is nearest to O at 1.51 Å and Ti at 2.07 Å.", "r²SCAN": 821.0, "HSE06": 890.0, "PBEsol": 841.0, "RPBE": 803.0}, {"member": "+3", "note": "In r²SCAN it lies 20% above the host's phonon bands. The light atom with the largest share is N (60%), which is nearest to O at 1.45 Å and O at 1.45 Å. Its form may be metastable in r²SCAN.", "r²SCAN": 941.0, "HSE06": 1000.0, "PBEsol": 944.0, "RPBE": 921.0}], "agreement": {"margin": 10.0, "all methods": {"on_each_member's_sign": {"agree": 2, "disagree": 0}, "on_each_pair's_order": {"agree": 1, "disagree": 0}}, "HSE06 against r²SCAN": {"on_each_member's_sign": {"agree": 2, "disagree": 0}, "on_each_pair's_order": {"agree": 1, "disagree": 0}, "mean_difference": 64.0, "mean_absolute_difference_as_percent_of_the_mean_size": 7.3, "mean_absolute_difference_in_changes_between_members_as_percent_of_their_mean_size": 8.3}, "PBEsol against r²SCAN": {"on_each_member's_sign": {"agree": 2, "disagree": 0}, "on_each_pair's_order": {"agree": 1, "disagree": 0}, "mean_difference": 11.5, "mean_absolute_difference_as_percent_of_the_mean_size": 1.3, "mean_absolute_difference_in_changes_between_members_as_percent_of_their_mean_size": 14.2}, "RPBE against r²SCAN": {"on_each_member's_sign": {"agree": 2, "disagree": 0}, "on_each_pair's_order": {"agree": 1, "disagree": 0}, "mean_difference": -19.0, "mean_absolute_difference_as_percent_of_the_mean_size": 2.2, "mean_absolute_difference_in_changes_between_members_as_percent_of_their_mean_size": 1.7}}}]}